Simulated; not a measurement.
{"formula": "CuIrSiS4", "space_group": "Imma", "property": "phonon spectrum", "method": {"name": "harmonic phonons by finite displacements in r²SCAN", "program": "The DFT code for the forces and phonopy 4.13 for the interpolation, with our own scripts for the force constants and sums", "known_error": "In our tests of r²SCAN on insulators without moments, the highest optical frequency at Γ, without any longitudinal shift, was typically 1.3% from the measured one (91 crystals) and the entropy at 298 K 1.2% (62), with nine in ten within about 6 and 4%, but one soft polar mode was 30% too low."}, "notes": ["The force constants are from frozen waves at 5 distinct wavevectors, on a superlattice that is at least 13 Å across.", "The LO–TO splitting is from Born charges and ε∞ found by perturbation theory with r²SCAN.", "The optical frequencies at Γ are without the shift of the longitudinal modes.", "The sums over the modes are given whether or not the crystal survives to each temperature, and leave out anharmonicity and thermal expansion.", "An instability between the calculated wavevectors could be missed, as could a weak one to a uniform strain.", "The Debye temperature is that of a Debye spectrum with the same mean frequency, and can lie far from the usual one, which rests on the sound waves.", "The dispersion's lines are in the reciprocal axes of the conventional cell, and run from Γ up to the wave that doubles the primitive cell. A point with * is interpolated, which is least sure for the lowest branches, and can make a real mode imaginary. At ζ = 0 the longitudinal modes have their shift for that direction.", "Wavevectors q are in the reciprocal axes of the conventional cell.", "The values leave out spin–orbit coupling.", "The remaining notes are on the crystal's structure and ground state.", "r²SCAN puts Cu's and Ag's filled d levels too high, so such a compound's gap is typically 0.6 to 1.1 eV too narrow, and can close."], "values": {"has_imaginary_modes": false, "highest_frequency_cm-1": 474, "optical_frequencies_at_gamma_cm-1": [113, 116, 121, 124, 126, 129, 130, 141, 159, 195, 214, 238, 241, 271, 273, 276, 281, 306, 310, 318, 320, 324, 326, 330, 332, 337, 342, 349, 354, 356, 370, 370, 390, 407, 408, 432, 442, 461, 464], "highest_longitudinal_frequency_at_gamma_cm-1": 474, "frequencies_at_zone_boundary_cm-1": {"q = (1/2, 0, 1/2)": [70, 71, 102, 111, 112, 120, 124, 128, 133, 140, 158, 198, 199, 208, 233, 240, 255, 278, 284, 296, 310, 311, 311, 331, 333, 340, 341, 341, 344, 345, 348, 359, 361, 372, 374, 383, 386, 387, 411, 414, 459, 468], "q = (0, 1/2, 1/2)": [78, 82, 96, 100, 114, 120, 121, 136, 142, 147, 148, 155, 166, 208, 232, 256, 258, 258, 299, 301, 302, 308, 308, 317, 321, 326, 332, 335, 341, 350, 354, 357, 366, 366, 375, 385, 394, 413, 425, 441, 455, 469], "q = (0, 0, 1)": [94, 94, 100, 114, 124, 126, 129, 141, 144, 152, 152, 159, 200, 202, 203, 232, 239, 267, 294, 305, 307, 311, 315, 323, 325, 332, 334, 336, 346, 347, 354, 359, 372, 378, 378, 382, 406, 407, 412, 435, 448, 461], "q = (1/2, 1/2, 0)": [95, 95, 105, 105, 116, 116, 130, 130, 148, 148, 151, 151, 221, 221, 225, 225, 270, 270, 286, 286, 309, 309, 323, 323, 326, 326, 340, 340, 350, 350, 362, 362, 370, 370, 378, 378, 381, 381, 414, 414, 457, 457]}, "dispersion_cm-1": {"(ζ, 0, 0)": {"ζ = 0": [0, 0, 0, 113, 116, 121, 124, 126, 129, 130, 141, 164, 195, 214, 238, 241, 273, 273, 276, 281, 306, 310, 318, 324, 326, 330, 332, 334, 342, 349, 354, 356, 366, 370, 370, 390, 407, 407, 432, 442, 464, 467], "ζ = 1/2*": [67, 84, 103, 103, 115, 124, 129, 133, 135, 139, 140, 196, 206, 219, 227, 229, 268, 271, 279, 298, 312, 313, 314, 326, 329, 337, 342, 343, 345, 348, 349, 357, 362, 372, 372, 389, 390, 395, 395, 422, 457, 463], "ζ = 1": [94, 94, 100, 114, 124, 126, 129, 141, 144, 152, 152, 159, 200, 202, 203, 232, 239, 267, 294, 305, 307, 311, 315, 323, 325, 332, 334, 336, 346, 347, 354, 359, 372, 378, 378, 382, 406, 407, 412, 435, 448, 461]}, "(0, ζ, 0)": {"ζ = 0": [0, 0, 0, 113, 116, 121, 125, 126, 129, 130, 141, 159, 195, 214, 238, 241, 271, 273, 276, 281, 306, 310, 318, 320, 326, 327, 330, 332, 337, 342, 349, 354, 356, 370, 370, 390, 407, 407, 442, 449, 461, 464], "ζ = 1/2*": [78, 85, 100, 111, 114, 120, 133, 136, 140, 143, 146, 152, 154, 208, 236, 249, 259, 267, 289, 299, 310, 311, 311, 316, 319, 326, 329, 336, 343, 352, 353, 358, 363, 371, 373, 378, 392, 415, 427, 452, 453, 458], "ζ = 1": [94, 94, 100, 114, 124, 126, 129, 141, 144, 152, 152, 159, 200, 202, 203, 232, 239, 267, 294, 305, 307, 311, 315, 323, 325, 332, 334, 336, 346, 347, 354, 359, 372, 378, 378, 382, 406, 407, 412, 435, 448, 461]}, "(0, 0, ζ)": {"ζ = 0": [0, 0, 0, 113, 116, 121, 124, 127, 129, 130, 141, 159, 196, 214, 238, 241, 271, 275, 276, 281, 306, 310, 318, 320, 324, 326, 330, 332, 337, 342, 349, 354, 358, 370, 370, 400, 407, 408, 432, 442, 461, 474], "ζ = 1/2*": [60, 62, 93, 111, 116, 120, 128, 130, 135, 140, 145, 153, 197, 209, 221, 252, 253, 254, 289, 302, 309, 314, 315, 316, 322, 328, 331, 340, 343, 345, 352, 355, 359, 372, 372, 395, 405, 409, 429, 434, 457, 469], "ζ = 1": [94, 94, 100, 114, 124, 126, 129, 141, 144, 152, 152, 159, 200, 202, 203, 232, 239, 267, 294, 305, 307, 311, 315, 323, 325, 332, 334, 336, 346, 347, 354, 359, 372, 378, 378, 382, 406, 407, 412, 435, 448, 461]}}, "density_of_states": {"bin_width_cm-1": 25, "percent_of_modes": [0, 0, 1, 3, 11, 9, 3, 2, 4, 4, 5, 5, 11, 13, 11, 7, 5, 2, 5]}, "mean_frequency_cm-1": 273, "mean_frequency_by_element_cm-1": {"Cu": 131, "Ir": 166, "Si": 325, "S": 323}, "debye_temperature_of_the_mean_frequency_K": 524, "widest_gap_cm-1": 0, "zero_point_energy_meV_per_atom": 50.8, "vibrational_free_energy_meV_per_atom": {"50 K": 51, "100 K": 49, "200 K": 38, "298 K": 19, "600 K": -80, "1000 K": -269}, "vibrational_entropy_J_per_K_mol_atoms": {"50 K": 1.3, "100 K": 5.4, "200 K": 15.0, "298 K": 22.9, "600 K": 38.8, "1000 K": 51.3}, "isochoric_heat_capacity_J_per_K_mol_atoms": {"50 K": 3.2, "100 K": 9.4, "200 K": 17.9, "298 K": 21.3, "600 K": 23.9, "1000 K": 24.6}, "isochoric_specific_heat_at_298_K_J_per_g_K": 0.361, "mean_on_site_force_constant_N_per_m": {"Cu": 73, "Ir": 388, "Si": 193, "S": 208}, "rms_displacement_along_one_axis_at_298_K_Å": {"Cu": 0.093, "Ir": 0.054, "Si": 0.07, "S": 0.065}, "rms_displacement_along_one_axis_at_0_K_Å": {"Cu": 0.047, "Ir": 0.026, "Si": 0.047, "S": 0.043}, "rms_displacement_by_axis_at_298_K_Å": {"Cu": {"a": 0.086, "b": 0.099, "c": 0.093}, "Ir": {"a": 0.055, "b": 0.052, "c": 0.053}, "Si": {"a": 0.069, "b": 0.077, "c": 0.064}, "S": {"a": 0.066, "b": 0.065, "c": 0.064}}}, "structure": {"cell": {"a": 6.84, "b": 7.052, "c": 9.648}, "sites": [["Cu", "4e", 0, 0.25, 0.6207], ["Si", "4c", 0.25, 0.25, 0.25], ["Ir", "4a", 0, 0, 0], ["S", "8h", 0, -0.02, 0.7559], ["S", "8i", 0.2284, 0.25, 0.0139]], "relaxed_in": "r²SCAN", "starting_structure": "a guess, made by putting other elements into a known structure and scaling its cell"}, "ground_state": {"method": "r²SCAN", "program": "dft", "energy_above_hull_meV_per_atom": 0, "magnetic_order": "none"}, "notes_on_the_results": {"notes": ["The zone's boundary is listed only where a wave doubles the cell. The softest mode there has 58% of its kinetic energy on Ir, 23% on S and 15% on Cu, and moves the atoms mostly along b.", "The spectrum has no gap wider than 6 cm⁻¹."]}, "run_times": {"this_property": ["r²SCAN single point (14 atoms, 128 k-points): 20 s on 4 vCPUs (AMD EPYC).", "r²SCAN single point, 64 runs: from 7 s (14 atoms, 128 k-points) to 33 s (28 atoms, 64 k-points) on 16 vCPUs (AMD EPYC), summing to 22 min.", "r²SCAN DFPT permittivity and Born charges with their ground state (14 atoms, 5×5×5 k-mesh, further k-points of its own for the field's response): 32 s on 16 vCPUs (AMD EPYC).", "phonopy, phonon spectrum and thermal properties from given force constants (14 atoms): 4 s on 4 vCPUs (AMD EPYC).", "phonopy, phonon density of states from given force constants (14 atoms): 2 s on 4 vCPUs (AMD EPYC).", "phonopy, phonon dispersion from given force constants (14 atoms): 2 s on 4 vCPUs (AMD EPYC).", "Together these used 6.1 vCPU-hours."]}}